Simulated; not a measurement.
{"material": "P6₃/mmc InGaO₃(0001) on C2/c Ta₂O₅(100)", "family": "junctions of semiconductors and insulators", "design": {"substrate": "Ta2O5", "film": "InGaO3", "fit": 1}, "method": "One abrupt interface between two stoichiometric slabs in vacuum, at 0 K, with the film strained to the substrate. Indices are on the axes of each space group's standard setting. Each crystal was relaxed beforehand in r²SCAN+rVV10 in VASP. The learned potential PET-MAD ranked its faces and endings, and with D3 chose the arrangement, and but for magnetic metals and some other magnets set the film's thinning and inner displacements and each slab's far face, which DFT holds as they are. r²SCAN+rVV10 in our DFT code (PAW, 480 eV, dipole correction) relaxed up to 6 Å on each side of the interface, and the same atoms of each slab alone, for up to three pairs of endings. The values are those of the pair with the highest work of separation less the cost of its two cuts, which is the potential's less what the bare slabs gain in DFT. Band edges are those of the unstrained bulk crystals in HSE06, plus any spin–orbit shift from r²SCAN in VASP, lined up by the atoms' potentials in each slab's middle, and followed to the interface along any field there.", "check_against_measurements": {"summary": "The valence offsets were compared with published measurements on 103 pairs, whatever face was measured, and the conduction offsets on 40, many of them derived from measured gaps. They were 0.91 and 0.93 eV off (root mean square). Half of the valence offsets were within 0.38 eV, but 19 missed by over 1 eV, and the worst by 3.9 eV. Sorted afterwards, those with a face that is said to be made neutral by a partly filled plane, or with a warning of a field, did no better than predicting no change, and those with a gap of over 6 eV were about 1.2 eV off. The work and the dipole are unchecked. About a fifth of the library was added after this comparison: most of its magnets, ordered alloys and semimetals, every crystal of over 24 atoms, and those with Pr, Nd or a noble gas.", "properties": {"valence offset": {"bar": "missed, with a mean error in a change of 0.92 eV, against a bar of 0.35 and 1.76 for predicting no change", "least_change_taken_as_resolved": "0.95 eV"}, "conduction offset": {"bar": "missed, with a mean error in a change of 0.70 eV, against a bar of 0.35 and 1.42 for predicting no change", "least_change_taken_as_resolved": "0.95 eV"}}}, "known_limit": "Our DFT code often warns that a k-mesh, which is shifted off Γ, lacks the crystal's symmetry. For 107 bulk crystals with that warning, the HSE06 gaps were within 0.1 eV of VASP's. Its effect on the slabs is untested.", "warnings": ["This is the B form of Ta₂O₅, which is made under pressure, and not the form of usual films.", "Nothing tests how far the two crystals would react in time, or whether this interface could be grown. Other faces, endings or oxygen contents can give very different values."], "caution": "Some of these results are doubtful; see the notes after them.", "substrate": {"formula": "Ta2O5", "space_group": "C2/c", "lattice_lengths_A": [12.798, 4.838, 5.511], "face": "(100)", "cells_in_the_ending": 1, "outer_planes_before_relaxing": "O₂, Ta₂ at 0.8 Å, O₂ at 1.2 Å, O₂ at 2.5 Å", "on_the_relaxed_bare_face": "each element's outermost atom lies at a depth of 0.0 Å for O and 0.8 Å for Ta", "hse06_gap_eV": 4.69, "r2scan_rvv10_gap_without_spin_orbit_coupling_eV": 3.68, "spin_orbit_coupling_included": true, "bare_ionisation_energy_eV": 8.86, "bare_electron_affinity_eV": 4.18}, "film": {"formula": "InGaO3", "space_group": "P6_3/mmc", "lattice_lengths_A": [3.322, 3.322, 12.027], "face": "(0001)", "cells_in_the_ending": 2, "outer_planes_before_relaxing": "GaO, O₂ at 2.0 Å", "on_the_relaxed_bare_face": "each element's outermost atom lies at a depth of 0.0 Å for O, 0.8 Å for Ga and 3.3 Å for In", "note": "The lattice lengths are the unstrained crystal's, and the bare levels the strained film's.", "hse06_gap_eV": 3.3, "r2scan_rvv10_gap_without_spin_orbit_coupling_eV": 2.19, "spin_orbit_coupling_included": true, "bare_ionisation_energy_eV": 10.03, "bare_electron_affinity_eV": 6.73}, "fit": "6 cells of InGaO₃(0001) on 2 of Ta₂O₅(100), with [01-10] along [001], in 53.3 Å² and 174 atoms; the film is strained by −2.9% and −4.2% in the plane and +3.2% along its normal", "values": {"valence_offset_eV": -0.49, "conduction_offset_eV": -1.88, "work_of_separation_J_per_m2": 1.22, "shortest_distance_across_A": 1.86, "interface_dipole_eV": 0.68, "alignment": "staggered (type II), with the lower conduction edge in InGaO₃ and the higher valence edge in Ta₂O₅"}, "standard_errors": {}, "definitions": {"valence_offset_eV": "The film's valence edge less the substrate's.", "conduction_offset_eV": "The film's conduction edge less the substrate's.", "work_of_separation_J_per_m2": "The energy to part the interface into two relaxed slabs, with the film still strained.", "shortest_distance_across_A": "The shortest distance between an atom of the substrate and one of the film.", "interface_dipole_eV": "How far joining raises the film's levels against the substrate's, from where a common vacuum level puts them."}, "search": ["the learned potential PET-MAD, with D3's dispersion, relaxed 32 placings, and has a work of separation of 1.18 J/m² for this one", "Ta₂O₅ ends, before relaxing and in one cell of its face, in O₂, Ta₂ at 0.8 Å, O₂ at 1.2 Å, O₂ at 2.5 Å", "InGaO₃(0001) is made neutral by a partly filled outer plane, and ends, before relaxing and in 2 cells of its face, in GaO, O₂ at 2.0 Å"], "other_endings": [], "bonding": "shortest distance across 1.86 Å (Ga–O, the film's atom first); contacts within 1.17 times their covalent radii and 0.7 Å of both atoms' shortest: Ga–O 7.5 per nm² at 1.86–2.07 Å, O–Ta 5.6 per nm² at 1.97–2.09 Å", "structure": {"cell_A": [[0.0, 5.511, 0.0], [-9.676, 0.0, 0.0], [0.0, 0.0, 51.2]], "symbols": "O O Ta Ta O O O O O O Ta Ta O O O O Ta Ta O O O O O O Ta Ta O O O O Ta Ta O O O O O O Ta Ta O O O O Ta Ta O O O O O O Ta Ta O O O O Ta Ta O O O O O O Ta Ta O O O O Ta Ta O O O O O O Ta Ta O O Ga O O O In In O O Ga O Ga O O O In In O O Ga O Ga O O O In In O O O Ga Ga O O O In In O O Ga O Ga O O O In In O O Ga O Ga O O O In In O O O Ga Ga O O O In In O O Ga O Ga O O O In In O O Ga O Ga O O O In In O O O Ga", "substrate_atoms": 84, "positions_from_the_learned_potential_A": [[-4.7, 5.14, 6.59], [-0.15, 2.39, 6.59], [-3.76, 3.65, 7.4], [-1.08, 0.89, 7.4], [-2.57, 2.12, 7.41], [-2.28, 4.88, 7.41], [-0.5, 0.99, 9.2], [-4.35, 3.74, 9.2], [-2.14, 2.86, 10.53], [-2.7, 0.11, 10.53], [-1.19, 1.34, 10.93], [-3.64, 4.09, 10.93], [-0.35, 5.05, 11.74], [-4.49, 2.29, 11.74], [-2.07, 1.22, 12.85], [-2.77, 3.98, 12.85], [-1.23, 4.94, 13.66], [-3.61, 2.19, 13.66], [-0.27, 3.41, 14.05], [-4.56, 0.66, 14.05], [-2.88, 2.55, 15.4], [-1.96, 5.3, 15.4], [-4.56, 4.44, 16.74], [-0.27, 1.68, 16.74], [-3.61, 2.91, 17.13], [-1.23, 0.15, 17.13], [-2.77, 1.12, 17.94], [-2.07, 3.88, 17.94], [-4.48, 2.81, 19.05], [-0.34, 0.06, 19.05], [-3.66, 1.01, 19.89], [-1.19, 3.76, 19.82], [-2.7, 4.99, 20.26], [-2.13, 2.22, 20.23], [-0.43, 4.13, 21.5], [-4.43, 1.34, 21.61], [-1.86, 0.62, 22.87], [-2.91, 3.23, 22.69], [-1.47, 4.25, 23.12], [-3.48, 1.36, 23.31], [-0.41, 2.78, 23.84], [-4.25, 5.2, 23.98], [-9.54, 5.14, 6.59], [-4.99, 2.39, 6.59], [-8.6, 3.65, 7.4], [-5.92, 0.89, 7.4], [-7.41, 2.12, 7.41], [-7.12, 4.88, 7.41], [-5.33, 0.99, 9.2], [-9.18, 3.74, 9.2], [-6.98, 2.86, 10.53], [-7.54, 0.11, 10.53], [-6.03, 1.34, 10.93], [-8.48, 4.09, 10.93], [-5.19, 5.05, 11.74], [-9.33, 2.29, 11.74], [-6.91, 1.22, 12.85], [-7.6, 3.98, 12.85], [-6.07, 4.94, 13.66], [-8.44, 2.19, 13.66], [-5.11, 3.41, 14.05], [-9.4, 0.66, 14.05], [-7.72, 2.55, 15.4], [-6.8, 5.3, 15.4], [-9.4, 4.44, 16.74], [-5.11, 1.68, 16.74], [-8.44, 2.91, 17.13], [-6.07, 0.15, 17.13], [-7.6, 1.12, 17.94], [-6.91, 3.88, 17.94], [-9.32, 2.78, 19.05], [-5.18, 0.05, 19.04], [-8.48, 1.02, 19.92], [-6.02, 3.77, 19.87], [-7.52, 5.0, 20.25], [-6.97, 2.24, 20.24], [-5.34, 4.17, 21.6], [-9.02, 1.31, 21.73], [-6.85, 0.59, 23.58], [-7.43, 3.18, 23.01], [-6.11, 4.41, 23.34], [-8.59, 1.55, 23.59], [-3.5, 2.12, 24.99], [-9.31, 5.43, 24.33], [-5.18, 0.29, 43.85], [-6.79, 0.37, 44.61], [-6.79, 2.35, 42.07], [-5.18, 5.24, 42.11], [-5.18, 3.29, 41.07], [-6.79, 0.6, 40.86], [-8.4, 1.5, 39.81], [-6.79, 4.23, 39.89], [-8.4, 1.5, 37.86], [-5.18, 3.35, 37.86], [-6.79, 4.25, 37.86], [-6.79, 0.59, 37.86], [-8.4, 1.49, 35.88], [-6.79, 4.24, 35.88], [-5.18, 3.33, 34.76], [-6.79, 0.58, 34.76], [-6.79, 2.42, 33.64], [-5.18, 5.18, 33.64], [-6.79, 2.41, 31.66], [-5.18, 3.32, 31.65], [-5.18, 5.17, 31.66], [-6.79, 0.56, 31.65], [-6.75, 2.4, 29.76], [-5.1, 5.25, 29.62], [-5.16, 3.34, 28.71], [-6.8, 0.52, 28.63], [-8.26, 1.53, 27.58], [-6.82, 4.1, 27.54], [-5.65, 3.55, 25.04], [-6.73, 2.65, 26.31], [-8.4, 0.29, 43.85], [-0.34, 0.37, 44.61], [-0.34, 2.35, 42.07], [-8.4, 5.24, 42.11], [-8.4, 3.29, 41.07], [-0.34, 0.6, 40.86], [-1.95, 1.5, 39.81], [-0.34, 4.23, 39.89], [-1.95, 1.5, 37.86], [-8.4, 3.35, 37.86], [-0.34, 4.25, 37.86], [-0.34, 0.59, 37.86], [-1.95, 1.49, 35.88], [-0.34, 4.24, 35.88], [-8.4, 3.33, 34.76], [-0.34, 0.58, 34.76], [-0.34, 2.42, 33.64], [-8.4, 5.18, 33.64], [-0.34, 2.41, 31.66], [-8.4, 3.32, 31.65], [-8.4, 5.17, 31.66], [-0.34, 0.56, 31.65], [-0.4, 2.41, 29.69], [-8.45, 5.18, 29.69], [-8.42, 3.3, 28.77], [-0.34, 0.61, 28.42], [-1.92, 1.56, 27.41], [-0.2, 4.21, 27.36], [-8.28, 2.63, 25.34], [-0.01, 3.96, 25.52], [-1.95, 0.29, 43.85], [-3.57, 0.37, 44.61], [-3.56, 2.35, 42.07], [-1.95, 5.24, 42.11], [-1.95, 3.29, 41.07], [-3.56, 0.6, 40.86], [-5.18, 1.5, 39.81], [-3.56, 4.23, 39.89], [-5.18, 1.5, 37.86], [-1.95, 3.35, 37.86], [-3.56, 4.25, 37.86], [-3.56, 0.59, 37.86], [-5.18, 1.49, 35.88], [-3.56, 4.24, 35.88], [-1.95, 3.33, 34.76], [-3.56, 0.58, 34.76], [-3.56, 2.42, 33.64], [-1.95, 5.18, 33.64], [-3.56, 2.41, 31.66], [-1.95, 3.32, 31.65], [-1.95, 5.17, 31.66], [-3.56, 0.56, 31.65], [-3.55, 2.39, 29.63], [-1.97, 5.16, 29.56], [-1.95, 3.34, 28.48], [-3.55, 0.63, 28.32], [-5.44, 1.64, 27.33], [-3.69, 4.24, 27.3], [-1.88, 4.38, 25.08], [-3.7, 3.91, 25.44]], "relaxed_positions_A": [[-4.7, 5.14, 6.59], [-0.15, 2.39, 6.59], [-3.76, 3.65, 7.4], [-1.08, 0.89, 7.4], [-2.57, 2.12, 7.41], [-2.28, 4.88, 7.41], [-0.5, 0.99, 9.2], [-4.35, 3.74, 9.2], [-2.14, 2.86, 10.53], [-2.7, 0.11, 10.53], [-1.19, 1.34, 10.93], [-3.64, 4.09, 10.93], [-0.35, 5.05, 11.74], [-4.49, 2.29, 11.74], [-2.07, 1.22, 12.85], [-2.77, 3.98, 12.85], [-1.23, 4.94, 13.66], [-3.61, 2.19, 13.66], [-0.27, 3.41, 14.05], [-4.56, 0.66, 14.05], [-2.88, 2.55, 15.4], [-1.96, 5.3, 15.4], [-4.56, 4.44, 16.74], [-0.27, 1.68, 16.74], [-3.61, 2.91, 17.13], [-1.23, 0.15, 17.13], [-2.77, 1.12, 17.94], [-2.07, 3.88, 17.94], [-4.48, 2.81, 19.06], [-0.34, 0.06, 19.06], [-3.66, 1.02, 19.88], [-1.18, 3.76, 19.82], [-2.7, 5.0, 20.26], [-2.13, 2.23, 20.24], [-0.41, 4.13, 21.51], [-4.43, 1.35, 21.6], [-1.86, 0.65, 22.88], [-2.9, 3.25, 22.69], [-1.46, 4.28, 23.12], [-3.48, 1.4, 23.31], [-0.41, 2.8, 23.84], [-4.25, 5.23, 23.98], [-9.54, 5.14, 6.59], [-4.99, 2.39, 6.59], [-8.6, 3.65, 7.4], [-5.92, 0.89, 7.4], [-7.41, 2.12, 7.41], [-7.12, 4.88, 7.41], [-5.33, 0.99, 9.2], [-9.18, 3.74, 9.2], [-6.98, 2.86, 10.53], [-7.54, 0.11, 10.53], [-6.03, 1.34, 10.93], [-8.48, 4.09, 10.93], [-5.19, 5.05, 11.74], [-9.33, 2.29, 11.74], [-6.91, 1.22, 12.85], [-7.6, 3.98, 12.85], [-6.07, 4.94, 13.66], [-8.44, 2.19, 13.66], [-5.11, 3.41, 14.05], [-9.4, 0.66, 14.05], [-7.72, 2.55, 15.4], [-6.8, 5.3, 15.4], [-9.4, 4.44, 16.74], [-5.11, 1.68, 16.74], [-8.44, 2.91, 17.13], [-6.07, 0.15, 17.13], [-7.6, 1.12, 17.94], [-6.91, 3.88, 17.94], [-9.31, 2.79, 19.05], [-5.18, 0.05, 19.04], [-8.48, 1.02, 19.91], [-6.01, 3.78, 19.86], [-7.51, 5.01, 20.26], [-6.97, 2.25, 20.24], [-5.32, 4.16, 21.6], [-9.03, 1.32, 21.72], [-6.85, 0.6, 23.57], [-7.43, 3.19, 23.03], [-6.1, 4.43, 23.32], [-8.6, 1.56, 23.56], [-3.49, 2.14, 25.0], [-9.31, 5.42, 24.31], [-5.2, 0.25, 43.84], [-6.81, 0.33, 44.6], [-6.81, 2.31, 42.06], [-5.2, 5.2, 42.1], [-5.2, 3.26, 41.06], [-6.81, 0.56, 40.85], [-8.42, 1.46, 39.8], [-6.81, 4.19, 39.88], [-8.42, 1.46, 37.85], [-5.2, 3.31, 37.85], [-6.81, 4.21, 37.85], [-6.81, 0.55, 37.85], [-8.42, 1.45, 35.87], [-6.81, 4.21, 35.87], [-5.2, 3.29, 34.75], [-6.81, 0.54, 34.75], [-6.81, 2.38, 33.63], [-5.2, 5.14, 33.63], [-6.81, 2.37, 31.65], [-5.2, 3.28, 31.64], [-5.2, 5.13, 31.65], [-6.81, 0.52, 31.64], [-6.77, 2.35, 29.75], [-5.14, 5.21, 29.61], [-5.18, 3.3, 28.7], [-6.83, 0.48, 28.6], [-8.33, 1.46, 27.58], [-6.84, 4.06, 27.52], [-5.64, 3.55, 25.02], [-6.7, 2.64, 26.26], [-8.42, 0.25, 43.84], [-0.36, 0.33, 44.6], [-0.36, 2.31, 42.06], [-8.42, 5.2, 42.1], [-8.42, 3.26, 41.06], [-0.36, 0.56, 40.85], [-1.97, 1.46, 39.8], [-0.36, 4.19, 39.88], [-1.97, 1.46, 37.85], [-8.42, 3.31, 37.85], [-0.36, 4.21, 37.85], [-0.36, 0.55, 37.85], [-1.97, 1.45, 35.87], [-0.36, 4.21, 35.87], [-8.42, 3.29, 34.75], [-0.36, 0.54, 34.75], [-0.36, 2.38, 33.63], [-8.42, 5.14, 33.63], [-0.36, 2.37, 31.65], [-8.42, 3.28, 31.64], [-8.42, 5.13, 31.65], [-0.36, 0.52, 31.64], [-0.42, 2.37, 29.69], [-8.47, 5.13, 29.69], [-8.45, 3.24, 28.74], [-0.37, 0.56, 28.43], [-1.95, 1.5, 27.4], [-0.23, 4.16, 27.35], [-8.28, 2.61, 25.34], [-0.01, 3.95, 25.51], [-1.97, 0.25, 43.84], [-3.59, 0.33, 44.6], [-3.59, 2.31, 42.06], [-1.97, 5.2, 42.1], [-1.97, 3.26, 41.06], [-3.59, 0.56, 40.85], [-5.2, 1.46, 39.8], [-3.59, 4.19, 39.88], [-5.2, 1.46, 37.85], [-1.97, 3.31, 37.85], [-3.59, 4.21, 37.85], [-3.59, 0.55, 37.85], [-5.2, 1.45, 35.87], [-3.59, 4.21, 35.87], [-1.97, 3.29, 34.75], [-3.58, 0.54, 34.75], [-3.58, 2.38, 33.63], [-1.97, 5.14, 33.63], [-3.59, 2.37, 31.65], [-1.97, 3.28, 31.64], [-1.97, 5.13, 31.65], [-3.59, 0.52, 31.64], [-3.58, 2.35, 29.62], [-2.0, 5.11, 29.56], [-1.97, 3.29, 28.46], [-3.58, 0.59, 28.32], [-5.46, 1.6, 27.31], [-3.7, 4.21, 27.29], [-1.88, 4.39, 25.08], [-3.7, 3.94, 25.42]], "largest_force_eV_per_A": 0.029}, "notes_on_the_results": {"warnings": ["In the slab of InGaO₃, the elements' potentials have shifted from the bulk's by amounts that differ by 0.35 eV, and their mean places its edges.", "InGaO₃'s bare levels, and so the dipole, are those of its partly filled plane, and may be far from a real surface's. So may the line-up, where the crystals hardly bond.", "The joined cell has rearranged, moving an atom of O in Ta₂O₅ by 2.0 Å and an atom of Ga in InGaO₃ by 1.8 Å, and another search could end elsewhere.", "The crystals have begun to react or mix, and the values include that. These atoms have lost at least half of their shortest bonds to their own crystal, and are bonded to the other: 1 O of Ta₂O₅ (from Ta to Ga).", "Alone, the slab of InGaO₃ has rearranged, moving an atom of Ga by 1.5 Å. Its bare levels are that slab's, and the work is measured against it."]}, "run_times": ["structure search with the learned potential PET-MAD and D3 (174 atoms): 640 s on 16 vCPUs (AMD EPYC).", "r²SCAN+rVV10 potentials and edges of a bulk crystal in our DFT code, 2 runs (10 to 14 atoms): 6 to 9 s each on 16 vCPUs (AMD EPYC, Intel Xeon).", "HSE06 band edges of a bulk crystal in our DFT code, 2 runs (10 to 14 atoms): 8 to 10 s each on 16 vCPUs (AMD EPYC).", "r²SCAN+rVV10 relaxation of a slab in our DFT code, 3 runs (84 to 174 atoms): 109 to 681 s each on 16 vCPUs (Intel Xeon).", "r²SCAN+rVV10 single point of a slab in our DFT code, 3 runs (84 to 174 atoms): 18 to 124 s each on 16 vCPUs (AMD EPYC, Intel Xeon)."]}